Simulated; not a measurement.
{"formula": "AgCm3SnS7", "space_group": "P6_3", "property": "Bader charges", "method": {"name": "r²SCAN, with Bader's analysis of the density", "program": "our DFT code", "known_error": "In our tests on over 100 crystals, our DFT code's and VASP's mean charges of an element differed by 0.01 e in the median, and by about 0.3 e at most, in perchlorates, where our DFT code's match a calculation with all the electrons."}, "notes": ["Sites are numbered by element in the order of the structure's list, and are given only where an element's atoms differ by 0.05 e or more.", "A Bader charge is not an oxidation state: in a salt it's usually smaller, and in an alloy it also counts how the atoms share the space.", "Our own script averages the atoms' charges, and gives any maximum of the density on a bond between two like atoms of a non-metal or metalloid to those atoms.", "The values leave out spin–orbit coupling.", "The remaining notes are on the crystal's structure and ground state.", "Nearly all the compounds of Cm from which the hull is built are copies of like elements' compounds, so a missing competing phase is likelier than usual.", "The gap in r²SCAN is typically 20 to 30% too narrow, by our tests.", "r²SCAN can choose the wrong magnetic order, or give one to a crystal that really has none."], "caution": "The crystal's structure or ground state is in some doubt; see the notes after the results.", "structure": {"cell": {"a": 10.022, "c": 6.219}, "sites": [["Ag", "2a", 0, 0, 0], ["Cm", "6c", 0.1473, 0.3618, 0.1796], ["Sn", "2b", "1/3", "2/3", 0.7472], ["S", "2b", "1/3", "2/3", 0.3645], ["S", "6c", 0.0873, 0.5667, 0.923], ["S", "6c", 0.1176, 0.2727, 0.61]], "relaxed_in": "r²SCAN", "starting_structure": "a guess, made by putting other elements into another crystal's structure, with its cell estimated from like compounds, by learned potentials and a fit to DFT's volumes"}, "values": {"mean_charges_e": {"Ag": 0.27, "Cm": 1.9, "Sn": 1.61, "S": -1.08}, "charges_of_unlike_sites_e": {"S1": -1.05, "S2": -1.04, "S3": -1.13}, "mean_basin_volumes_Å3": {"Ag": 17.9, "Cm": 19.5, "Sn": 16.2, "S": 25.4}}, "ground_state": {"method": "r²SCAN", "program": "our DFT code", "energy_above_hull_meV_per_atom": 6, "magnetic_order": "ferrimagnetic", "kind_of_order_is_decided_in_this_method": false}, "notes_on_the_results": {"notes": ["The remaining notes are on the crystal's structure and ground state.", "The crystal's relaxation moved far from the starting structure.", "The magnetic order is undecided, since the lowest states are too close to rank with confidence.", "The gap depends on the order: in r²SCAN and on the same k-points, another state, with opposed spins and no net moment, has a gap that is 0.06 eV wider."]}, "run_times": {"this_property": ["Our DFT code, r²SCAN single point with Bader charges (24 atoms, 96 k-points, spin-polarised): 4.5 min on 16 vCPUs (Intel Xeon)."]}}